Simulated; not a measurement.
{"property": "local vibrational modes of a defect", "host": "4H-SiC", "formula": "SiC", "defect": "Al on a site of Si paired with an interstitial F", "symbol": "Al_Si–F_i", "charge": "0", "space_group_of_the_host": "P6_3mc", "series": ["Local modes of an interstitial F paired with another defect, in 4H-SiC", "Local modes of Al_Si–F_i in 4H-SiC, by charge", "Local modes of Al_Si–F_i(0) across hosts"], "method": "Every value is calculated by DFT, and not measured, in the plane-wave PAW program VASP 6.6.1, and is in the meta-GGA r²SCAN unless it's under another method's name. The cell has 96 sites, on the lattice of r²SCAN in our DFT code, with one mean-value k-point, a cutoff of 500 eV and the PAW files Al, C_GW_new, F_GW_new and Si. Each run began with a rough one in PBEsol. The form and spin that it starts from were the lowest at this charge in HSE06, in a search of many sites, shapes and spins in our DFT code, on an earlier build, in which this charge is stable for some Fermi levels. That leaves out states whose carrier spreads into the host's bands. Such a search misses a lower form in about 4% of cases. r²SCAN relaxed that start, and moved each light atom (F#1 and Al#2) by ±0.02 Å along three axes. The other force constants began as the perfect supercell's in r²SCAN, with guessed springs for new bonds. Those that a local mode needs were then calculated, by further moves along it, until at least 95% of it lay along calculated moves. That analysis is by our own code. To compare methods, the screened hybrid HSE06 and the GGAs PBEsol and RPBE were each set to relax the defect in that cell, and to move it there along the highest of those modes, up to three (only the highest of a degenerate set), allowing for a small change in their shape. All keep that one lattice. Each method's own would change its values. There is no dispersion term, spin–orbit coupling, temperature or zero-point expansion of the lattice.", "lab_check": "For modes of heavier atoms, r²SCAN passed a check against 45 measured lines in semiconductors, with none in an oxide. It found no mode for one. Its harmonic values of the rest were 2.0% off on average and 9% at worst, and its changes between defects in one host were 8% off, with the right sign in 269 of the 270 that were over 3%. HSE06 was about 2% off, and PBEsol and RPBE 3 to 4% too low. Over both H and heavier atoms, 45 isotope shifts were 4.6% off. Most of the measured lines were read in abstracts, reviews and tables, and no mode in a gap of the host's bands was among them.", "known_error": "In 95 defects in oxides, nitrides and other crystals with wide gaps, a cell of about twice this size changed local modes by 0.5% on average and 2.6% at most, but for one that relaxed otherwise. A 2×2×2 k-mesh changed those of about 120 defects by 0.2% on average and 3% at most. Harder PAW files at 950 eV changed 115 defects' modes by 0.5% on average and 7% at most. Moving every atom changed three defects' by at most 0.2%. A mode near a band's edge can count as local in one cell and not in another, and one can be missed if it's weakly localised, above all in a gap, or if it lies mostly on a displaced neighbour. Under 1,000 cm⁻¹ HSE06's values, which come from its forces, are now and then rough. ", "definitions": "A local mode here lies outside the perfect crystal's phonon bands (over 1% above their top, or in a gap and 2.5% clear of them), and has at least 30% of its kinetic energy on the light atoms and their neighbours. The defect's other atoms may have modes of their own, which are given apart, and only where they were calculated and lie over 2% above the bands. The point group is that of the atoms within about 3 Å of the defect, to 0.05 Å. Modes that it makes degenerate are given as one, at their mean, since the cell's shape and its k-points can split them, and can lower the point group too. Wavenumbers are harmonic unless they're called anharmonic, and are for each element's commonest isotope. Whether a mode shows in infrared absorption or Raman scattering isn't calculated. A light atom's force constants and own wavenumbers are with every other atom held, along its three principal axes, and aren't lines of a spectrum. Its quartiles are those of the wavenumbers among which its kinetic energy along that axis is shared once all atoms move. Inside the host's bands these are rough, since they rest mostly on the perfect crystal's force constants, and are no sharp lines. A small v is a vacancy.", "notes": ["RPBE has no value for a mode that may mix strongly with others in that method, or that it found unstable."], "structure_in_r²SCAN": {"shape": "One F lies between the sites, with 1 C at 1.45 Å and 1 Al at 1.72 Å. One Al lies 0.74 Å from a 4-fold site of Si, with 1 F at 1.72 Å, 4 C at 1.92 to 2.36 Å and 3 Si at 2.61 to 2.64 Å. Those two atoms are 1.72 Å apart.", "point_group": "Cs", "atoms_Å": {"F#1": "0.000 0.000 0.000", "Al#2": "0.011 0.372 -1.683", "C#3": "0.012 0.391 1.401", "C#4": "1.670 1.347 -1.661", "C#5": "-1.649 1.346 -1.662", "C#6": "0.012 -1.583 -1.740", "C#7": "0.011 0.381 -4.047", "Si#8": "1.628 1.314 -3.505", "Si#9": "-1.607 1.314 -3.506", "Si#10": "0.011 -1.495 -3.546"}, "largest_force_left_eV/Å": 0.009}, "electrons_in_r²SCAN": {"net_spin_μB": 0, "least_gap_within_one_spin_at_the_k_point_eV": 2.95, "energies_of_other_net_spins_above_it_unrelaxed_eV": {"2 μB": 2.95}}, "top_of_the_host's_phonon_bands_in_r²SCAN": "956 cm⁻¹, from the force constants of a perfect cell of 160 sites. Those lack the long-range field of the longest longitudinal optical waves, which may lie higher, or in a gap. Without that field a gap among the optical bands can also close, and a mode in it then isn't listed.", "local_modes": [{"r²SCAN_wavenumber_cm⁻¹": 977, "degeneracy": 1, "lies": "2% above the host's phonon bands, but so near them that the longest longitudinal optical waves, which the cell lacks, may reach it", "motion": "It mainly stretches C#3–F#1.", "shares_of_its_kinetic_energy": {"F#1": 0.34, "C#3": 0.24, "C#6": 0.17, "Si#10": 0.03}, "moves_for_a_longest_of_1": {"F#1": "0.00 -0.12 -0.95", "Al#2": "0.00 -0.06 0.10", "C#3": "0.02 0.50 0.87", "C#4": "-0.01 -0.04 0.20", "C#5": "0.01 -0.05 0.20", "C#6": "0.00 0.10 0.83", "C#7": "0.00 0.01 0.07", "Si#8": "0.00 0.02 -0.09", "Si#9": "0.00 0.03 -0.09", "Si#10": "0.00 -0.02 -0.22"}, "changes_of_bonds_with_those_moves": {"F#1–C#3": 1.91, "F#1–Al#2": -1.02, "Al#2–C#6": -0.18, "Al#2–Si#8": 0.17, "Al#2–Si#9": 0.16, "Al#2–Si#10": 0.2}, "direction_of_F#1's_move": "7° from the c axis", "by_method_cm⁻¹": {"r²SCAN": 977, "HSE06": 1022, "PBEsol": 953}, "methods'_range_as_%_of_their_mean": 7.0}, {"r²SCAN_wavenumber_cm⁻¹": 706, "degeneracy": 1, "lies": "in the gap between the host's phonon bands, from 627 to 740 cm⁻¹", "motion": "It's mostly a motion of other atoms, with under a tenth of its kinetic energy on F#1 and Al#2.", "shares_of_its_kinetic_energy": {"C#7": 0.52, "C#6": 0.11, "C#5": 0.05, "C#4": 0.05, "Si#8": 0.02}, "moves_for_a_longest_of_1": {"Al#2": "-0.01 -0.02 -0.09", "C#3": "0.00 0.02 -0.11", "C#4": "-0.26 -0.12 0.10", "C#5": "0.28 -0.12 0.11", "C#6": "0.01 0.44 0.11", "C#7": "-0.12 -0.59 -0.80", "Si#8": "0.09 0.09 0.03", "Si#9": "-0.04 0.07 0.02", "Si#10": "0.01 0.09 0.02"}, "changes_of_bonds_with_those_moves": {"F#1–C#3": -0.13, "F#1–Al#2": 0.12, "Al#2–C#4": -0.27, "Al#2–C#5": -0.29, "Al#2–C#6": -0.46, "Al#2–C#7": 0.71, "Al#2–Si#10": -0.16}, "isotopes_in_r²SCAN": [{"change": "¹³C in place of ¹²C at C#7", "wavenumber_cm⁻¹": 691, "shift_cm⁻¹": -14.6}], "by_method_cm⁻¹": {"r²SCAN": 706, "HSE06": 714, "PBEsol": 700, "RPBE": 702}, "methods'_range_as_%_of_their_mean": 1.9}, {"r²SCAN_wavenumber_cm⁻¹": 703, "degeneracy": 1, "lies": "in the gap between the host's phonon bands, from 627 to 740 cm⁻¹", "motion": "It's mostly a motion of other atoms, with under a tenth of its kinetic energy on F#1 and Al#2.", "shares_of_its_kinetic_energy": {"C#7": 0.59, "Si#10": 0.06, "C#6": 0.04, "C#4": 0.03, "C#5": 0.03}, "moves_for_a_longest_of_1": {"Al#2": "0.00 0.00 -0.07", "C#4": "-0.15 -0.13 0.11", "C#5": "0.14 -0.13 0.10", "C#6": "-0.01 0.26 0.03", "C#7": "0.01 0.91 -0.41", "Si#8": "-0.04 -0.10 -0.01", "Si#9": "0.03 -0.09 -0.01", "Si#10": "0.00 -0.21 0.03"}, "changes_of_bonds_with_those_moves": {"F#1–Al#2": 0.11, "Al#2–C#4": -0.2, "Al#2–C#5": -0.19, "Al#2–C#6": -0.26, "Al#2–C#7": 0.35, "Al#2–Si#8": -0.1}, "isotopes_in_r²SCAN": [{"change": "¹³C in place of ¹²C at C#7", "wavenumber_cm⁻¹": 685, "shift_cm⁻¹": -18.7}], "by_method_cm⁻¹": {"r²SCAN": 703, "HSE06": 711, "PBEsol": 694, "RPBE": 697}, "methods'_range_as_%_of_their_mean": 2.4}, {"r²SCAN_wavenumber_cm⁻¹": 701, "degeneracy": 1, "lies": "in the gap between the host's phonon bands, from 627 to 740 cm⁻¹", "motion": "It's mostly a motion of other atoms, with under a tenth of its kinetic energy on F#1 and Al#2.", "shares_of_its_kinetic_energy": {"C#7": 0.68, "Si#9": 0.06, "Si#8": 0.05}, "moves_for_a_longest_of_1": {"C#4": "0.08 0.01 -0.08", "C#5": "0.03 0.00 0.06", "C#6": "0.06 -0.03 -0.01", "C#7": "-0.99 0.07 0.07", "Si#8": "0.17 0.04 0.03", "Si#9": "0.19 -0.06 -0.03", "Si#10": "0.09 -0.01 -0.01"}, "changes_of_bonds_with_those_moves": {"Al#2–C#4": 0.11, "Al#2–Si#8": 0.13, "Al#2–Si#9": -0.13}, "isotopes_in_r²SCAN": [{"change": "¹³C in place of ¹²C at C#7", "wavenumber_cm⁻¹": 682, "shift_cm⁻¹": -19.3}]}], "light_atoms_in_r²SCAN": [{"atom": "F#1", "neighbours_Å": {"C#3": 1.454, "Al#2": 1.724}, "angle_between_them_°": 152, "principal_axes": [{"axis": "0.00 0.05 1.00", "force_constant_eV/Å²": 43.5, "own_wavenumber_cm⁻¹": 789, "quartiles_cm⁻¹": [610, 870, 980]}, {"axis": "0.02 1.00 -0.05", "force_constant_eV/Å²": 4.9, "own_wavenumber_cm⁻¹": 265, "quartiles_cm⁻¹": [170, 170, 280]}, {"axis": "1.00 -0.02 0.00", "force_constant_eV/Å²": 1.43, "own_wavenumber_cm⁻¹": 143, "quartiles_cm⁻¹": [90, 90, 90]}]}, {"atom": "Al#2", "neighbours_Å": {"F#1": 1.724, "C#4": 1.923, "C#5": 1.925, "C#6": 1.956, "C#7": 2.363, "Si#8": 2.611, "Si#9": 2.612, "Si#10": 2.638}, "principal_axes": [{"axis": "-0.15 -0.80 0.58", "force_constant_eV/Å²": 25.1, "own_wavenumber_cm⁻¹": 503, "quartiles_cm⁻¹": [310, 420, 610]}, {"axis": "-0.99 0.12 -0.08", "force_constant_eV/Å²": 24.3, "own_wavenumber_cm⁻¹": 495, "quartiles_cm⁻¹": [290, 390, 580]}, {"axis": "0.01 0.58 0.81", "force_constant_eV/Å²": 19.3, "own_wavenumber_cm⁻¹": 440, "quartiles_cm⁻¹": [270, 360, 540]}]}], "bonds_by_method_Å": {"F#1–C#3": {"r²SCAN": 1.454, "HSE06": 1.431, "PBEsol": 1.455, "RPBE": 1.468}, "Al#2–F#1": {"r²SCAN": 1.724, "HSE06": 1.729, "PBEsol": 1.746, "RPBE": 1.75}}, "host_crystal": {"primitive_cell_Å": ["3.0779 0.0000 0.0000", "-1.5390 2.6655 0.0000", "0.0000 0.0000 10.0772"], "supercell_matrices": {"96 sites": [[4, 2, 0], [-2, 2, 0], [1, 2, 1]]}}, "run_times": ["r²SCAN relaxation, force constants and local modes, in VASP, in the small cell (97 atoms): 5,844 s on 16 vCPUs (AMD EPYC).", "HSE06 relaxation and displacements, in VASP, in the small cell (97 atoms): 1,974 s on 32 vCPUs (AMD EPYC).", "PBEsol relaxation and displacements, in VASP, in the small cell (97 atoms): 350 s on 16 vCPUs (AMD EPYC).", "RPBE relaxation and displacements, in VASP, in the small cell (97 atoms): 383 s on 16 vCPUs (AMD EPYC).", "r²SCAN single point at another spin, in VASP, in the small cell (97 atoms): 153 s on 16 vCPUs (AMD EPYC)."]}